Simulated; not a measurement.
{"title": "Ordered monolayers of R–PO(OH)₂ (R = biphenyl-4-yl) on bare wurtzite ZnO(10-10)", "method": "Plane-wave PAW DFT in VASP 6.6.1, at 0 K with no vibrations. rev-vdW-DF2 relaxed the structures, and r²SCAN+rVV10, optB88-vdW and BEEF-vdW are single points on those. The three vdW-DFs use VASP's recommended PAW datasets at 500 eV, and r²SCAN+rVV10 harder ones at 600 eV. The single points have real-space projectors, a dipole correction and on a metal a finer mesh of k-points than the relaxations. Smearing is Gaussian, of 0.15 eV on a metal and otherwise 0.03, and energies are extrapolated to none. At each density, rigid molecules with extended chains were packed from random starts, the learned potential PET-MAD-S with D3 relaxed and varied the best of those, and DFT relaxed the lowest few. The free molecule is the lowest of up to four conformers, with its chain extended. A second search on the potential began from the lowest arrangements of the heads and their protons that it had found with ethyl tails.", "known_errors": "This kind of calculation missed our marks against measured monolayers, each of which was compared at its measured density, or else at the one with the lowest energy per molecule. For 33 layers the change of work function was off by 0.5 to 0.6 eV (69 to 87%, by the functional), mostly too negative, which is about as poor as guessing one value. Only 8 of those were measured from a clean face, and there rev-vdW-DF2 was off by 0.4 eV (56%). The tilts of 22 were off by 23° (109%), mostly too large. The thicknesses of 13 were off by 18%, and the densities of 18 by 19%, both mostly too small. The energies are unchecked. A second, harder search of 55 random layers found a packing over 0.1 eV lower for 3 of them, by up to 0.3 eV (16%). It moved their changes of work function, which depend strongly on the packing, by about 0.14 eV (12%) on average, and by up to 1.6 eV. Finer k-points moved 16 layers' energies by at most 0.02 eV (0.3% on average). The layer is a perfect crystal with at most three molecules in its cell, on a flat face. So small a cell can space the heads unevenly, which overstates a layer's crowding. A real layer has disordered chains, domains and pinholes, and may rebuild the face, as thiolates do on Cu, Ag and Au by binding adatoms. The search started from the stated form of the head, with acidic protons free to move, so another form may be lower. No barrier to forming the layer, or to its falling apart, was calculated. The energies leave out the entropy that a gas loses on binding, and any solvent, so they don't by themselves say which density forms. ", "face": {"name": "bare wurtzite ZnO(10-10)", "made": "The slab was cut from the bulk crystal, with 4 bilayers, of which the lowest 2 are held. Its back is bare and relaxed. It keeps the lattice constants of r²SCAN+rVV10, and was relaxed again in each layer's own cell."}, "molecule": {"formula": "C₁₂H₁₁O₃P", "smiles": "OP(=O)(O)c1ccc(cc1)c1ccccc1", "R": "biphenyl-4-yl"}, "equation": "R–PO(OH)₂ → RPO₃H* + H*", "notation": "* marks what is on the face, and a negative energy is downhill from the clean face and the gas. The H* is on one of the face's anions. A tilt is from the face's normal, and the thickness runs from the clean face's highest atom to each molecule's highest, both other than H, and is averaged over the cell's molecules. The change of work function is that of the vacuum level over the face, against that under the slab. It leaves out band bending.", "layers": [{"molecules_per_nm²": 3.98, "area_per_molecule_Å²": 25.1, "molecules_in_the_cell": 2, "k_points": "2×3", "energy_of_the_equation_per_molecule_eV": {"rev-vdW-DF2": -3.55, "r²SCAN+rVV10": -3.87, "optB88-vdW": -3.97, "BEEF-vdW": -3.09}, "energy_per_area_in_rev-vdW-DF2_eV_per_nm²": -14.1, "change_of_work_function_eV": {"rev-vdW-DF2": -0.57, "r²SCAN+rVV10": -0.47, "optB88-vdW": -0.56, "BEEF-vdW": -0.41}, "tilt_of_each_tail_degrees": [20, 22], "thickness_Å": 10.8, "each_molecule's_bonds_to_the_face_Å": ["O–Zn 1.98, O–Zn 2.10", "O–Zn 1.93, O–Zn 2.09"], "packings_relaxed_with_the_potential": 476, "DFT's_other_packings_above_it_eV_per_molecule": [0.04, 0.08], "notes_on_the_results": {"doubts": ["Protons moved as it relaxed. In each cell the molecules have given 3 to the face, where by the equation they give 2. The values are of the relaxed structure."]}}, {"molecules_per_nm²": 2.98, "area_per_molecule_Å²": 33.5, "molecules_in_the_cell": 1, "k_points": "3×3", "energy_of_the_equation_per_molecule_eV": {"rev-vdW-DF2": -3.78, "r²SCAN+rVV10": -4.08, "optB88-vdW": -4.16, "BEEF-vdW": -3.44}, "energy_per_area_in_rev-vdW-DF2_eV_per_nm²": -11.3, "change_of_work_function_eV": {"rev-vdW-DF2": -0.55, "r²SCAN+rVV10": -0.47, "optB88-vdW": -0.56, "BEEF-vdW": -0.46}, "tilt_of_each_tail_degrees": [44], "thickness_Å": 9.2, "each_molecule's_bonds_to_the_face_Å": ["O–Zn 1.95, O–Zn 1.98"], "packings_relaxed_with_the_potential": 235, "DFT's_other_packings_above_it_eV_per_molecule": [0.0, 0.18]}, {"molecules_per_nm²": 2.39, "area_per_molecule_Å²": 41.9, "molecules_in_the_cell": 2, "k_points": "2×2", "energy_of_the_equation_per_molecule_eV": {"rev-vdW-DF2": -3.77, "r²SCAN+rVV10": -4.09, "optB88-vdW": -4.13, "BEEF-vdW": -3.43}, "energy_per_area_in_rev-vdW-DF2_eV_per_nm²": -9.0, "change_of_work_function_eV": {"rev-vdW-DF2": -0.1, "r²SCAN+rVV10": -0.01, "optB88-vdW": -0.1, "BEEF-vdW": 0.02}, "tilt_of_each_tail_degrees": [47, 58], "thickness_Å": 8.4, "each_molecule's_bonds_to_the_face_Å": ["O–Zn 1.93, O–Zn 1.96", "O–Zn 1.91, O–Zn 1.96"], "packings_relaxed_with_the_potential": 479, "DFT's_other_packings_above_it_eV_per_molecule": [0.03, 0.06], "notes_on_the_results": {"doubts": ["Protons moved as it relaxed. In each cell the molecules have given 3 to the face, where by the equation they give 2. The values are of the relaxed structure."]}}], "between_the_densities": {"molecules_per_nm²_with_the_lowest_energy_per_molecule": {"rev-vdW-DF2": 2.98, "r²SCAN+rVV10": 2.39, "optB88-vdW": 2.98, "BEEF-vdW": 2.98}, "one_density_is_within_0.05_eV_of_the_lowest_in_every_method": true, "energy_of_each_added_molecule_eV": {"from 2.39 to 2.98 per nm²": {"rev-vdW-DF2": -3.8, "r²SCAN+rVV10": -4.0, "optB88-vdW": -4.3, "BEEF-vdW": -3.5}, "from 2.98 to 3.98 per nm²": {"rev-vdW-DF2": -2.9, "r²SCAN+rVV10": -3.3, "optB88-vdW": -3.4, "BEEF-vdW": -2.0}}, "note": "An added molecule's energy is a small difference between two layers, which magnifies their errors several times."}, "structure_of_one_layer": {"molecules_per_nm²": 3.98, "cell_Å": [[-6.451, 5.196, 0.0], [-3.226, -5.196, 0.0], [0.0, 0.0, 42.0]], "atoms_Å": ["Zn -8.07 0.16 1.34 held", "O -4.84 1.97 1.00 held", "Zn -3.23 2.58 1.82 held", "O -6.46 -0.66 1.96 held", "Zn -6.45 5.18 3.88 held", "O -6.45 1.94 3.77 held", "Zn -4.84 2.56 4.68 held", "O -8.06 -0.67 4.76 held", "Zn -8.05 -0.03 6.64", "O -4.83 1.96 6.61", "Zn -6.47 2.54 7.57", "O -6.44 4.53 7.58", "Zn -6.47 -0.09 9.51", "O -6.51 1.89 9.45", "Zn -4.88 2.51 10.42", "O -8.10 -0.72 10.41", "Zn -4.84 0.16 1.34 held", "O -4.84 -3.22 1.00 held", "Zn -3.23 -2.62 1.82 held", "O -3.23 -0.66 1.96 held", "Zn -6.45 -0.02 3.88 held", "O -3.22 1.94 3.77 held", "Zn -4.84 -2.64 4.68 held", "O -4.84 -0.67 4.76 held", "Zn -4.85 -0.02 6.64", "O -4.84 -3.24 6.59", "Zn -3.20 2.53 7.62", "O -6.44 -0.67 7.62", "Zn -3.24 -0.01 9.46", "O -3.19 1.95 9.52", "Zn -4.89 -2.73 10.83", "O -4.81 -0.71 10.47", "Zn -1.62 0.16 1.34 held", "O -8.07 1.97 1.00 held", "Zn -6.45 2.58 1.82 held", "O -6.46 4.54 1.96 held", "Zn -3.23 -0.02 3.88 held", "O -3.22 -3.26 3.77 held", "Zn -8.06 2.56 4.68 held", "O -1.61 -0.67 4.76 held", "Zn -1.61 -0.03 6.64", "O -8.09 1.95 6.60", "Zn -3.25 -2.64 7.60", "O -3.23 -0.64 7.60", "Zn -6.40 5.26 9.40", "O -3.30 -3.18 9.50", "Zn -1.63 -2.69 10.47", "O -1.57 -0.69 10.31", "O -3.09 0.47 13.30", "P -3.90 1.82 13.02", "O -2.98 2.87 12.42", "O -5.06 1.44 12.07", "C -4.59 2.25 14.61", "C -3.91 3.11 15.49", "C -4.39 3.29 16.79", "C -5.55 2.62 17.23", "C -6.24 1.80 16.32", "C -5.77 1.62 15.03", "C -6.02 2.76 18.63", "C -5.99 3.99 19.30", "C -6.45 4.11 20.61", "C -6.92 2.98 21.29", "C -6.93 1.74 20.65", "C -6.50 1.63 19.33", "H -4.88 -0.16 11.32", "H -3.00 3.61 15.17", "H -3.84 3.93 17.48", "H -7.17 1.31 16.63", "H -6.32 0.98 14.33", "H -5.64 4.88 18.77", "H -6.45 5.09 21.10", "H -7.27 3.07 22.32", "H -7.28 0.85 21.17", "H -6.48 0.65 18.84", "O -1.95 -5.35 12.78", "P -2.71 -4.03 12.90", "O -1.95 -2.80 12.37", "O -4.09 -4.15 12.12", "C -3.14 -3.71 14.61", "C -3.10 -2.41 15.12", "C -3.52 -2.16 16.43", "C -4.01 -3.20 17.24", "C -4.06 -4.50 16.71", "C -3.61 -4.76 15.42", "C -4.48 -2.91 18.61", "C -5.66 -3.50 19.11", "C -6.13 -3.19 20.38", "C -5.43 -2.29 21.19", "C -4.25 -1.72 20.72", "C -3.78 -2.02 19.44", "H -5.35 -4.60 12.99", "H -2.77 -1.58 14.49", "H -3.52 -1.13 16.81", "H -4.42 -5.32 17.33", "H -3.62 -5.79 15.03", "H -6.23 -4.18 18.47", "H -7.07 -3.63 20.73", "H -5.80 -2.05 22.19", "H -3.68 -1.03 21.35", "H -2.84 -1.58 19.09", "H -8.18 -0.46 11.52", "H -1.41 -0.27 11.20"]}, "run_times": ["rev-vdW-DF2 relaxation of a molecule in VASP, with the learned potential PET-MAD-S choosing the steps, 3 runs (27 atoms): 525 to 1,001 s each on 32 vCPUs (AMD EPYC).", "single points of a molecule in VASP, in rev-vdW-DF2, optB88-vdW, BEEF-vdW (27 atoms): 571 s on 32 vCPUs (AMD EPYC).", "single points of a molecule in VASP, in r²SCAN+rVV10 (27 atoms): 366 s on 32 vCPUs (AMD EPYC).", "search over packings with the learned potential PET-MAD-S and D3, 20 runs (74 to 134 atoms): 765 to 2,391 s each on 32 vCPUs (AMD EPYC, Intel Xeon).", "rev-vdW-DF2 relaxation in VASP, with the learned potential PET-MAD-S choosing the steps, 12 runs (59 to 134 atoms): 536 to 2,307 s each on 32 vCPUs (AMD EPYC, Intel Xeon).", "rev-vdW-DF2 relaxation in VASP, with the learned potential PET-MAD-S choosing the steps, 5 runs (32 to 48 atoms): 331 to 1,164 s each on 16 vCPUs (AMD EPYC).", "single points in VASP, in rev-vdW-DF2, optB88-vdW, BEEF-vdW, 4 runs (59 to 134 atoms): 600 to 2,710 s each on 32 vCPUs (AMD EPYC, Intel Xeon).", "single points in VASP, in r²SCAN+rVV10, 6 runs (32 to 134 atoms): 625 to 3,353 s each on 32 vCPUs (AMD EPYC, Intel Xeon).", "single points in VASP, in rev-vdW-DF2, with spin, 3 runs (59 to 134 atoms): 445 to 1,073 s each on 32 vCPUs (AMD EPYC, Intel Xeon).", "single points in VASP, in rev-vdW-DF2, optB88-vdW, BEEF-vdW, 2 runs (32 to 48 atoms): 1,223 to 1,798 s each on 16 vCPUs (AMD EPYC).", "search over packings with the learned potential PET-MAD-S and D3, 10 runs (45 to 59 atoms): 221 to 549 s each on 16 vCPUs (AMD EPYC, Intel Xeon)."]}